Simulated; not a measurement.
{"material": "R-3m SmSI(0001) on P-4m2 Ga₂AsP(100) [zincblende (110)]", "family": "junctions of semiconductors and insulators", "design": {"substrate": "Ga2AsP", "film": "SmSI", "fit": 1}, "method": "One abrupt interface between two stoichiometric slabs in vacuum, at 0 K, with the film strained to the substrate. Indices are on the axes of each space group's standard setting. Each crystal was relaxed beforehand in r²SCAN+rVV10 in VASP. The learned potential PET-MAD ranked its faces and endings, and with D3 chose the arrangement, and but for magnetic metals and some other magnets set the film's thinning and inner displacements and each slab's far face, which DFT holds as they are. r²SCAN+rVV10 in our DFT code (PAW, 480 eV, dipole correction) relaxed up to 6 Å on each side of the interface, and the same atoms of each slab alone, for up to three pairs of endings. The values are those of the pair with the highest work of separation less the cost of its two cuts, which is the potential's less what the bare slabs gain in DFT. Band edges are those of the unstrained bulk crystals in HSE06, plus any spin–orbit shift from r²SCAN in VASP, lined up by the atoms' potentials in each slab's middle, and followed to the interface along any field there.", "check_against_measurements": {"summary": "The valence offsets were compared with published measurements on 103 pairs, whatever face was measured, and the conduction offsets on 40, many of them derived from measured gaps. They were 0.91 and 0.93 eV off (root mean square). Half of the valence offsets were within 0.38 eV, but 19 missed by over 1 eV, and the worst by 3.9 eV. Sorted afterwards, those with a face that is said to be made neutral by a partly filled plane, or with a warning of a field, did no better than predicting no change, and those with a gap of over 6 eV were about 1.2 eV off. The work and the dipole are unchecked. About a fifth of the library was added after this comparison: most of its magnets, ordered alloys and semimetals, every crystal of over 24 atoms, and those with Pr, Nd or a noble gas.", "properties": {"valence offset": {"bar": "missed, with a mean error in a change of 0.92 eV, against a bar of 0.35 and 1.76 for predicting no change", "least_change_taken_as_resolved": "0.95 eV"}, "conduction offset": {"bar": "missed, with a mean error in a change of 0.70 eV, against a bar of 0.35 and 1.42 for predicting no change", "least_change_taken_as_resolved": "0.95 eV"}}}, "known_limit": "Where our DFT code holds a lanthanide's 4f shell in the core, it uses pslibrary's PAW files with an added f projector. That projector was set by agreement with VASP, so a repeat in VASP isn't wholly independent.", "warnings": ["Under this face, Ga₂AsP's ordered cell has planes with unlike shares of As and P, where a random alloy's are alike. So its bare levels and the values belong to this ordering and ending, and needn't be the alloy's.", "The 4f electrons of Sm are held in the core, as for a trivalent atom, by pslibrary's PAW files with an added f projector that was set by agreement with VASP.", "Ga₂AsP is a small ordered cell, which stands for a crystal whose mixed atoms are usually disordered. Its gap and band edges may differ from a random one's by a few tenths of an eV.", "Nothing tests how far the two crystals would react in time, or whether this interface could be grown. Other faces, endings or oxygen contents can give very different values."], "substrate": {"formula": "Ga2AsP", "space_group": "P-4m2", "lattice_lengths_A": [3.912, 3.912, 5.561], "face": "(100)", "cells_in_the_ending": 1, "outer_planes_before_relaxing": "GaP, GaAs at 2.0 Å", "on_the_relaxed_bare_face": "each element's outermost atom lies at a depth of 0.0 Å for P, 0.5 Å for Ga and 2.1 Å for As", "hse06_gap_eV": 1.76, "r2scan_rvv10_gap_without_spin_orbit_coupling_eV": 1.45, "spin_orbit_coupling_included": true, "bare_ionisation_energy_eV": 5.4, "bare_electron_affinity_eV": 3.64}, "film": {"formula": "SmSI", "space_group": "R-3m", "lattice_lengths_A": [4.557, 4.557, 32.732], "face": "(0001)", "cells_in_the_ending": 1, "outer_planes_before_relaxing": "I, Sm at 2.0 Å, S at 2.8 Å", "on_the_relaxed_bare_face": "each element's outermost atom lies at a depth of 0.0 Å for I, 2.0 Å for Sm and 2.8 Å for S", "note": "The lattice lengths are the unstrained crystal's, and the bare levels the strained film's.", "hse06_gap_eV": 3.18, "r2scan_rvv10_gap_without_spin_orbit_coupling_eV": 2.68, "spin_orbit_coupling_included": true, "bare_ionisation_energy_eV": 6.52, "bare_electron_affinity_eV": 3.34}, "fit": "5 cells of SmSI(0001) on 4 of Ga₂AsP(100), with [10-10] along [010], in 87.0 Å² and 156 atoms; the film is strained by −0.9% and −2.4% in the plane and +1.7% along its normal", "values": {"valence_offset_eV": -1.42, "conduction_offset_eV": 0.0, "work_of_separation_J_per_m2": 0.21, "shortest_distance_across_A": 3.68, "interface_dipole_eV": -0.3, "alignment": "between types I and II, as the two conduction edges are nearly level"}, "standard_errors": {"work_of_separation_J_per_m2": 0.01, "valence_offset_eV": 0.06, "conduction_offset_eV": 0.06, "interface_dipole_eV": 0.07, "shortest_distance_across_A": 0.07}, "definitions": {"valence_offset_eV": "The film's valence edge less the substrate's.", "conduction_offset_eV": "The film's conduction edge less the substrate's.", "work_of_separation_J_per_m2": "The energy to part the interface into two relaxed slabs, with the film still strained.", "shortest_distance_across_A": "The shortest distance between an atom of the substrate and one of the film.", "interface_dipole_eV": "How far joining raises the film's levels against the substrate's, from where a common vacuum level puts them.", "standard_errors": "Rough allowances for tied endings, a field in a slab, charge in r²SCAN's bands or a semimetal's gap on the k-mesh. They aren't statistical, and leave out the method's own error."}, "search": ["the learned potential PET-MAD, with D3's dispersion, relaxed 32 placings of 2 pairs of endings, and has a work of separation of 0.19 J/m² for this one", "Ga₂AsP ends, before relaxing and in one cell of its face, in GaP, GaAs at 2.0 Å", "SmSI ends, before relaxing and in one cell of its face, in I, Sm at 2.0 Å, S at 2.8 Å", "Ga₂AsP's indices are on its ordered cell's axes, and its (100) is the (110) face of its parent zincblende", "the potential has no spin, and was given Y in place of Sm"], "other_endings": ["in the same DFT with Ga₂AsP ending in GaAs, GaP at 2.0 Å, which ranks 0.01 J/m² behind: valence offset −1.30 eV, conduction offset +0.12 eV, dipole −0.16 eV and work of separation 0.20 J/m², with a bare ionisation energy of 5.38 eV for Ga₂AsP and I–As nearest across (its joined cell's furthest atom, of Ga, moved 0.62 Å)", "another pair of endings ties with the first, in this ranking or in the potential's alone, so its values could have come first"], "bonding": "shortest distance across 3.68 Å (I–Ga, the film's atom first); contacts within 1.17 times their covalent radii and 0.7 Å of both atoms' shortest: none", "structure": {"cell_A": [[-7.824, 0.0, 0.0], [-3.912, -11.122, 0.0], [0.0, 0.0, 57.6]], "symbols": "Ga As Ga P Ga As Ga P Ga As Ga P Ga As Ga P Ga As Ga P Ga As Ga P Ga As Ga P Ga As Ga P Ga As Ga P Ga As Ga P Ga As Ga P Ga As Ga P Ga As Ga P Ga As Ga P Ga As Ga P Ga As Ga P Ga As Ga P Ga As Ga P Ga As Ga P Ga As Ga P Ga As Ga P Ga As Ga P Ga As Ga P Ga As Ga P I Sm S S Sm I I Sm S S Sm I I Sm S S Sm I I Sm S S Sm I I Sm S S Sm I I Sm S S Sm I I Sm S S Sm I I Sm S S Sm I I Sm S S Sm I I Sm S S Sm I", "substrate_atoms": 96, "positions_from_the_learned_potential_A": [[-5.87, -1.01, 7.74], [-7.82, -5.39, 7.01], [-7.82, -4.13, 9.13], [-5.86, -2.78, 9.28], [-5.86, -1.41, 11.23], [-7.82, -5.52, 11.17], [-7.82, -4.12, 13.15], [-5.87, -2.78, 13.15], [-5.87, -1.44, 15.11], [-7.82, -5.56, 15.11], [-7.82, -4.12, 17.07], [-5.87, -2.78, 17.07], [-5.87, -1.44, 19.02], [-7.82, -5.56, 19.02], [-7.82, -4.12, 20.98], [-5.87, -2.78, 20.98], [-5.87, -1.44, 22.93], [-7.82, -5.56, 22.93], [-7.83, -4.13, 24.89], [-5.87, -2.77, 24.89], [-5.88, -1.46, 26.89], [-7.83, -5.58, 26.86], [-7.83, -3.79, 28.46], [-5.88, -2.62, 28.95], [-1.96, -1.01, 7.74], [-3.91, -5.39, 7.01], [-3.91, -4.13, 9.13], [-1.95, -2.78, 9.28], [-1.95, -1.41, 11.23], [-3.91, -5.52, 11.17], [-3.91, -4.12, 13.15], [-1.96, -2.78, 13.15], [-1.96, -1.44, 15.11], [-3.91, -5.56, 15.11], [-3.91, -4.12, 17.07], [-1.96, -2.78, 17.07], [-1.96, -1.44, 19.02], [-3.91, -5.56, 19.02], [-3.91, -4.12, 20.98], [-1.96, -2.78, 20.98], [-1.96, -1.44, 22.93], [-3.91, -5.56, 22.93], [-3.91, -4.12, 24.89], [-1.96, -2.77, 24.88], [-1.96, -1.46, 26.89], [-3.92, -5.58, 26.85], [-3.92, -3.77, 28.43], [-1.96, -2.62, 28.95], [-5.87, -6.57, 7.74], [-7.82, -10.95, 7.01], [-7.82, -9.69, 9.13], [-5.86, -8.34, 9.28], [-5.86, -6.97, 11.23], [-7.82, -11.08, 11.17], [-7.82, -9.68, 13.15], [-5.87, -8.34, 13.15], [-5.87, -7.0, 15.11], [-3.91, 0.0, 15.11], [-7.82, -9.68, 17.07], [-5.87, -8.34, 17.07], [-5.87, -7.0, 19.02], [-3.91, 0.0, 19.02], [-7.82, -9.68, 20.98], [-5.87, -8.34, 20.98], [-5.87, -7.0, 22.93], [-3.91, 0.0, 22.93], [-7.83, -9.69, 24.89], [-5.87, -8.33, 24.89], [-5.87, -7.02, 26.88], [-3.92, -0.02, 26.86], [-7.83, -9.33, 28.44], [-5.88, -8.18, 28.95], [-9.78, -6.57, 7.74], [-3.91, -10.95, 7.01], [-3.91, -9.69, 9.13], [-9.78, -8.34, 9.28], [-9.78, -6.97, 11.23], [-3.91, -11.08, 11.17], [-3.91, -9.68, 13.15], [-9.78, -8.34, 13.15], [-9.78, -7.0, 15.11], [0.0, 0.0, 15.11], [-3.91, -9.68, 17.07], [-9.78, -8.34, 17.07], [-9.78, -7.0, 19.02], [0.0, 0.0, 19.02], [-3.91, -9.68, 20.98], [-9.78, -8.34, 20.98], [-9.78, -7.0, 22.93], [0.0, 0.0, 22.93], [-3.92, -9.68, 24.89], [-9.78, -8.33, 24.88], [-9.79, -7.02, 26.88], [-0.01, -0.02, 26.85], [-3.93, -9.34, 28.44], [-9.79, -8.18, 28.94], [-5.16, -0.28, 50.59], [-7.78, -9.18, 48.62], [-2.55, -0.28, 47.86], [-7.8, -9.19, 45.86], [-2.57, -0.29, 45.06], [-5.18, -9.19, 43.03], [-7.78, -9.19, 39.68], [-2.57, -0.29, 37.65], [-5.16, -9.19, 36.84], [-2.58, -0.28, 34.84], [-5.18, -0.3, 34.1], [-7.8, -9.24, 32.13], [-1.25, -2.51, 50.59], [-7.78, -0.28, 48.62], [-6.46, -2.51, 47.86], [-7.8, -0.29, 45.86], [-6.48, -2.51, 45.06], [-5.18, -0.29, 43.03], [-7.78, -0.29, 39.68], [-6.48, -2.51, 37.65], [-5.16, -0.29, 36.84], [-6.52, -2.52, 34.82], [-1.28, -2.5, 34.09], [-7.8, -0.27, 32.07], [-9.07, -6.96, 50.59], [-7.78, -4.73, 48.62], [-6.46, -6.96, 47.86], [-7.8, -4.74, 45.86], [-6.48, -6.96, 45.06], [-5.18, -4.74, 43.03], [-7.78, -4.74, 39.68], [-6.48, -6.96, 37.65], [-5.16, -4.74, 36.84], [-6.51, -6.96, 34.82], [-9.11, -6.96, 34.09], [-7.8, -4.75, 32.06], [-5.16, -4.73, 50.59], [-3.86, -2.51, 48.62], [-2.55, -4.73, 47.86], [-3.89, -2.51, 45.86], [-2.57, -4.74, 45.06], [-1.27, -2.52, 43.03], [-3.86, -2.51, 39.68], [-2.57, -4.74, 37.65], [-1.25, -2.51, 36.84], [-2.57, -4.74, 34.84], [-5.17, -4.74, 34.1], [-3.88, -2.51, 32.18], [-5.16, -9.18, 50.59], [-3.86, -6.96, 48.62], [-10.37, -9.18, 47.86], [-3.89, -6.96, 45.86], [-10.4, -9.19, 45.06], [-9.1, -6.96, 43.03], [-3.86, -6.96, 39.68], [-10.39, -9.18, 37.65], [-9.07, -6.96, 36.84], [-10.41, -9.19, 34.83], [-5.18, -9.18, 34.09], [-3.88, -6.93, 32.13]], "relaxed_positions_A": [[-5.87, -1.01, 7.74], [-7.82, -5.39, 7.01], [-7.82, -4.13, 9.13], [-5.86, -2.78, 9.28], [-5.86, -1.41, 11.23], [-7.82, -5.52, 11.17], [-7.82, -4.12, 13.15], [-5.87, -2.78, 13.15], [-5.87, -1.44, 15.11], [-7.82, -5.56, 15.11], [-7.82, -4.12, 17.07], [-5.87, -2.78, 17.07], [-5.87, -1.44, 19.02], [-7.82, -5.56, 19.02], [-7.82, -4.12, 20.98], [-5.87, -2.78, 20.98], [-5.87, -1.44, 22.93], [-7.82, -5.56, 22.93], [-7.82, -4.12, 24.89], [-5.87, -2.77, 24.89], [-5.87, -1.46, 26.89], [-7.82, -5.58, 26.86], [-7.82, -3.77, 28.45], [-5.87, -2.61, 28.95], [-1.96, -1.01, 7.74], [-3.91, -5.39, 7.01], [-3.91, -4.13, 9.13], [-1.95, -2.78, 9.28], [-1.95, -1.41, 11.23], [-3.91, -5.52, 11.17], [-3.91, -4.12, 13.15], [-1.96, -2.78, 13.15], [-1.96, -1.44, 15.11], [-3.91, -5.56, 15.11], [-3.91, -4.12, 17.07], [-1.96, -2.78, 17.07], [-1.96, -1.44, 19.02], [-3.91, -5.56, 19.02], [-3.91, -4.12, 20.98], [-1.96, -2.78, 20.98], [-1.96, -1.44, 22.93], [-3.91, -5.56, 22.93], [-3.91, -4.11, 24.88], [-1.96, -2.77, 24.89], [-1.95, -1.46, 26.88], [-3.91, -5.57, 26.86], [-3.91, -3.75, 28.42], [-1.95, -2.61, 28.95], [-5.87, -6.57, 7.74], [-7.82, -10.95, 7.01], [-7.82, -9.69, 9.13], [-5.86, -8.34, 9.28], [-5.86, -6.97, 11.23], [-7.82, -11.08, 11.17], [-7.82, -9.68, 13.15], [-5.87, -8.34, 13.15], [-5.87, -7.0, 15.11], [-3.91, 0.0, 15.11], [-7.82, -9.68, 17.07], [-5.87, -8.34, 17.07], [-5.87, -7.0, 19.02], [-3.91, 0.0, 19.02], [-7.82, -9.68, 20.98], [-5.87, -8.34, 20.98], [-5.87, -7.0, 22.93], [-3.91, 0.0, 22.93], [-7.83, -9.68, 24.89], [-5.87, -8.33, 24.89], [-5.86, -7.02, 26.88], [-3.91, -0.02, 26.86], [-7.82, -9.32, 28.43], [-5.87, -8.17, 28.95], [-9.78, -6.57, 7.74], [-3.91, -10.95, 7.01], [-3.91, -9.69, 9.13], [-9.78, -8.34, 9.28], [-9.78, -6.97, 11.23], [-3.91, -11.08, 11.17], [-3.91, -9.68, 13.15], [-9.78, -8.34, 13.15], [-9.78, -7.0, 15.11], [0.0, 0.0, 15.11], [-3.91, -9.68, 17.07], [-9.78, -8.34, 17.07], [-9.78, -7.0, 19.02], [0.0, 0.0, 19.02], [-3.91, -9.68, 20.98], [-9.78, -8.34, 20.98], [-9.78, -7.0, 22.93], [0.0, 0.0, 22.93], [-3.91, -9.68, 24.89], [-9.78, -8.33, 24.89], [-9.79, -7.02, 26.88], [-0.0, -0.01, 26.86], [-3.91, -9.32, 28.44], [-9.78, -8.17, 28.95], [-5.17, -0.29, 50.71], [-7.78, -9.18, 48.74], [-2.55, -0.29, 47.98], [-7.81, -9.19, 45.98], [-2.58, -0.29, 45.18], [-5.19, -9.19, 43.15], [-7.79, -9.19, 39.8], [-2.57, -0.29, 37.77], [-5.17, -9.19, 36.96], [-2.59, -0.28, 34.92], [-5.19, -0.3, 34.12], [-7.8, -9.23, 32.1], [-1.25, -2.51, 50.71], [-7.78, -0.29, 48.74], [-6.47, -2.51, 47.98], [-7.81, -0.29, 45.98], [-6.49, -2.52, 45.18], [-5.19, -0.29, 43.15], [-7.79, -0.29, 39.8], [-6.49, -2.51, 37.77], [-5.17, -0.29, 36.96], [-6.52, -2.52, 34.91], [-1.28, -2.51, 34.1], [-7.8, -0.26, 32.04], [-9.08, -6.96, 50.71], [-7.78, -4.73, 48.74], [-6.47, -6.96, 47.98], [-7.81, -4.74, 45.98], [-6.49, -6.96, 45.18], [-5.19, -4.74, 43.15], [-7.79, -4.74, 39.8], [-6.49, -6.96, 37.77], [-5.17, -4.74, 36.96], [-6.52, -6.96, 34.91], [-9.11, -6.96, 34.1], [-7.8, -4.76, 32.03], [-5.17, -4.73, 50.71], [-3.87, -2.51, 48.74], [-2.55, -4.74, 47.98], [-3.9, -2.52, 45.98], [-2.58, -4.74, 45.18], [-1.28, -2.52, 43.15], [-3.87, -2.51, 39.8], [-2.57, -4.74, 37.77], [-1.26, -2.51, 36.96], [-2.58, -4.74, 34.92], [-5.18, -4.74, 34.12], [-3.89, -2.51, 32.15], [-5.17, -9.18, 50.71], [-3.87, -6.96, 48.74], [-10.38, -9.18, 47.98], [-3.9, -6.96, 45.98], [-10.4, -9.19, 45.18], [-9.1, -6.97, 43.15], [-3.87, -6.96, 39.8], [-10.4, -9.19, 37.77], [-9.08, -6.96, 36.96], [-10.42, -9.19, 34.91], [-5.18, -9.18, 34.1], [-3.88, -6.93, 32.1]], "largest_force_eV_per_A": 0.049}, "run_times": ["structure search with the learned potential PET-MAD and D3 (156 atoms): 261 s on 16 vCPUs (AMD EPYC).", "r²SCAN+rVV10 potentials and edges of a bulk crystal in our DFT code, 2 runs (4 to 6 atoms): 7 to 8 s each on 16 vCPUs (AMD EPYC, Intel Xeon).", "HSE06 band edges of a bulk crystal in our DFT code (4 atoms): 6 s on 16 vCPUs (AMD EPYC).", "HSE06 band edges of a bulk crystal in our DFT code (6 atoms): 45 s on 16 vCPUs (AMD EPYC).", "r²SCAN+rVV10 relaxation of a slab in our DFT code, 5 runs (60 to 156 atoms): 101 to 435 s each on 16 vCPUs (AMD EPYC, Intel Xeon).", "r²SCAN+rVV10 single point of a slab in our DFT code, 5 runs (60 to 156 atoms): 65 to 295 s each on 16 vCPUs (AMD EPYC)."]}